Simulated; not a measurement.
{"series": "Wet etching by HF₂⁻, with 1 further water molecule: Si(OH)₃ bound to SiH₃ through a bridge", "what_changes": "the bridge", "about": "These values are gathered from the members' own records, and the series may have further members that aren't given here. A pair of members is compared in the methods that have both. The methods disagree on it if two put it in opposite orders, each by more than any stated margin, and it's otherwise too close to tell if one is within that margin. Signs are counted likewise. A percentage is null where the mean size is within the margin. Agreement between methods doesn't show that they're right.", "quantities": [{"quantity": "the free-energy barrier at 25 °C, in kJ/mol, as the largest rise from the separate reactants, their complex or an intermediate", "methods_and_checks": ["Each cluster is a free molecule, whose name gives the bond that breaks after a dash, or as atoms 1 and 2 of its SMILES, and one step's rate isn't a film's etch rate. The functionals' values are def2-TZVPD single points by PySCF 2.15.1, in SMD water unless another continuum is named, on B3LYP-D4's structures, which a learned potential proposed, and with B3LYP-D4's vibrations. Any CCSD(T) is Psi4 1.11's DLPNO, with MP2's correction to the basis limit and ωB97M-V's solvation. The separate reactants are the cluster alone, and the etchant with its waters, each at 1 mol/L but for water, which is pure. Every method's barrier is along the path whose top is the lowest found by ωB97M-V, though it may start from a minimum beside that path, and every method's highest free energy is on that same path, which needn't be the lowest by the other methods. These calculations missed their check against measurements. ωB97M-V's barriers are 13 kJ/mol (17%) off on average for molecules in water, and order 49 of 53 clearly different pairs rightly, but its differences are about as far off as the measured ones are large. Against films' etch rates it's 27 kJ/mol (30%) off for Si, Ge and their compounds, and 44 (54%) too low for metals' oxides. It orders only 24 of 35 clear pairs of films rightly, and wrongly makes nitride faster than silica in dilute HF, and Ge slower than Si in H₂O₂.", "The continuum alone hydrates a small ion too weakly, so with few waters the separate reactants lie too high, by tens of kJ/mol where there are none, and the levels above them are too low. The barrier can still be much higher, with so little water to carry a proton or hydrate the group that leaves."], "members": [{"member": "Si(OH)₃–OSiH₃", "note": "Associative.", "ωB97M-V": 38.4, "PBE0-D3(BJ)": 44.3, "r²SCAN-D4": 37.5, "LC-ωPBE-D3(BJ)": 46.6, "CCSD(T)": 41.0, "ωB97M-V in C-PCM": 41.2}, {"member": "Si(OH)₃–CH₂SiH₃", "note": "Associative. Its record lists a doubt.", "ωB97M-V": 135.0, "PBE0-D3(BJ)": 137.8, "r²SCAN-D4": 122.9, "LC-ωPBE-D3(BJ)": 151.9, "CCSD(T)": 137.6, "ωB97M-V in C-PCM": 136.9}], "agreement": {"margin": 4.0, "all methods": {"on_each_member's_sign": {"agree": 2, "disagree": 0}, "on_each_pair's_order": {"agree": 1, "disagree": 0}}, "PBE0-D3(BJ) against ωB97M-V": {"on_each_member's_sign": {"agree": 2, "disagree": 0}, "on_each_pair's_order": {"agree": 1, "disagree": 0}, "mean_difference": 4.35, "mean_absolute_difference_as_percent_of_the_mean_size": 5.0, "mean_absolute_difference_in_changes_between_members_as_percent_of_their_mean_size": 3.2}, "r²SCAN-D4 against ωB97M-V": {"on_each_member's_sign": {"agree": 2, "disagree": 0}, "on_each_pair's_order": {"agree": 1, "disagree": 0}, "mean_difference": -6.5, "mean_absolute_difference_as_percent_of_the_mean_size": 7.5, "mean_absolute_difference_in_changes_between_members_as_percent_of_their_mean_size": 11.6}, "LC-ωPBE-D3(BJ) against ωB97M-V": {"on_each_member's_sign": {"agree": 2, "disagree": 0}, "on_each_pair's_order": {"agree": 1, "disagree": 0}, "mean_difference": 12.6, "mean_absolute_difference_as_percent_of_the_mean_size": 14.5, "mean_absolute_difference_in_changes_between_members_as_percent_of_their_mean_size": 9.0}, "CCSD(T) against ωB97M-V": {"on_each_member's_sign": {"agree": 2, "disagree": 0}, "on_each_pair's_order": {"agree": 1, "disagree": 0}, "mean_difference": 2.6, "mean_absolute_difference_as_percent_of_the_mean_size": 3.0, "mean_absolute_difference_in_changes_between_members_as_percent_of_their_mean_size": 0.0}, "ωB97M-V in C-PCM against ωB97M-V": {"on_each_member's_sign": {"agree": 2, "disagree": 0}, "on_each_pair's_order": {"agree": 1, "disagree": 0}, "mean_difference": 2.35, "mean_absolute_difference_as_percent_of_the_mean_size": 2.7, "mean_absolute_difference_in_changes_between_members_as_percent_of_their_mean_size": 0.9}}}, {"quantity": "the path's highest free energy above the separate reactants at 25 °C, in kJ/mol", "methods_and_checks": ["Each cluster is a free molecule, whose name gives the bond that breaks after a dash, or as atoms 1 and 2 of its SMILES, and one step's rate isn't a film's etch rate. The functionals' values are def2-TZVPD single points by PySCF 2.15.1, in SMD water unless another continuum is named, on B3LYP-D4's structures, which a learned potential proposed, and with B3LYP-D4's vibrations. Any CCSD(T) is Psi4 1.11's DLPNO, with MP2's correction to the basis limit and ωB97M-V's solvation. The separate reactants are the cluster alone, and the etchant with its waters, each at 1 mol/L but for water, which is pure. Every method's barrier is along the path whose top is the lowest found by ωB97M-V, though it may start from a minimum beside that path, and every method's highest free energy is on that same path, which needn't be the lowest by the other methods. These calculations missed their check against measurements. ωB97M-V's barriers are 13 kJ/mol (17%) off on average for molecules in water, and order 49 of 53 clearly different pairs rightly, but its differences are about as far off as the measured ones are large. Against films' etch rates it's 27 kJ/mol (30%) off for Si, Ge and their compounds, and 44 (54%) too low for metals' oxides. It orders only 24 of 35 clear pairs of films rightly, and wrongly makes nitride faster than silica in dilute HF, and Ge slower than Si in H₂O₂.", "The continuum alone hydrates a small ion too weakly, so with few waters the separate reactants lie too high, by tens of kJ/mol where there are none, and the levels above them are too low. The barrier can still be much higher, with so little water to carry a proton or hydrate the group that leaves."], "members": [{"member": "Si(OH)₃–OSiH₃", "ωB97M-V": 38.4, "PBE0-D3(BJ)": 44.3, "r²SCAN-D4": 35.3, "LC-ωPBE-D3(BJ)": 46.6, "CCSD(T)": 41.0, "ωB97M-V in C-PCM": 41.2}, {"member": "Si(OH)₃–CH₂SiH₃", "ωB97M-V": 135.0, "PBE0-D3(BJ)": 137.8, "r²SCAN-D4": 122.3, "LC-ωPBE-D3(BJ)": 151.9, "CCSD(T)": 137.6, "ωB97M-V in C-PCM": 136.9}], "agreement": {"margin": 4.0, "all methods": {"on_each_member's_sign": {"agree": 2, "disagree": 0}, "on_each_pair's_order": {"agree": 1, "disagree": 0}}, "PBE0-D3(BJ) against ωB97M-V": {"on_each_member's_sign": {"agree": 2, "disagree": 0}, "on_each_pair's_order": {"agree": 1, "disagree": 0}, "mean_difference": 4.35, "mean_absolute_difference_as_percent_of_the_mean_size": 5.0, "mean_absolute_difference_in_changes_between_members_as_percent_of_their_mean_size": 3.2}, "r²SCAN-D4 against ωB97M-V": {"on_each_member's_sign": {"agree": 2, "disagree": 0}, "on_each_pair's_order": {"agree": 1, "disagree": 0}, "mean_difference": -7.9, "mean_absolute_difference_as_percent_of_the_mean_size": 9.1, "mean_absolute_difference_in_changes_between_members_as_percent_of_their_mean_size": 9.9}, "LC-ωPBE-D3(BJ) against ωB97M-V": {"on_each_member's_sign": {"agree": 2, "disagree": 0}, "on_each_pair's_order": {"agree": 1, "disagree": 0}, "mean_difference": 12.6, "mean_absolute_difference_as_percent_of_the_mean_size": 14.5, "mean_absolute_difference_in_changes_between_members_as_percent_of_their_mean_size": 9.0}, "CCSD(T) against ωB97M-V": {"on_each_member's_sign": {"agree": 2, "disagree": 0}, "on_each_pair's_order": {"agree": 1, "disagree": 0}, "mean_difference": 2.6, "mean_absolute_difference_as_percent_of_the_mean_size": 3.0, "mean_absolute_difference_in_changes_between_members_as_percent_of_their_mean_size": 0.0}, "ωB97M-V in C-PCM against ωB97M-V": {"on_each_member's_sign": {"agree": 2, "disagree": 0}, "on_each_pair's_order": {"agree": 1, "disagree": 0}, "mean_difference": 2.35, "mean_absolute_difference_as_percent_of_the_mean_size": 2.7, "mean_absolute_difference_in_changes_between_members_as_percent_of_their_mean_size": 0.9}}}]}